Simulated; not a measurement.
{"film": "amorphous In–Zn oxide (In:Zn = 1:3)", "defect": "one added O", "series": "Added O atoms in amorphous In–Zn oxide (In:Zn = 1:3), from site to site", "method": "Plane-wave PAW DFT in our DFT code, at the one k-point (¼, ¼, ¼) and at the film's own fixed lattice. r²SCAN found the structures, with the middle of a smooth cutoff at 330 eV in the searches and then at 540 eV. HSE06, DD-PBE0 and HISS are single points at those structures, at 510 eV. DD-PBE0 has 1/ε∞ = 0.252 of exact exchange, by the film's calculated ε∞, and HISS is a double range-separated hybrid. An even number of electrons was relaxed without spin, and then tested for a lower magnetic state in r²SCAN, but in the hybrids only at a peroxide's saddles with a narrow gap. \"HSE06, relaxed\" is no single point, but has each structure converged again in HSE06. At each charge DFT relaxed starting structures about the site. Where a first round of those gave a form of the wanted sort, with an even number of electrons, a learned potential proposed more. The lowest form of that sort was taken, which needn't be the lowest in the cell. Where hops were searched, it then settled, step by step, into any lower minimum that it reaches with its charge kept, either over less than 0.2 eV or, if that minimum is no hop away, by a way no higher than its lowest hop. The film wasn't annealed about it. At −2 the added O is an oxide ion like the rest, and is taken to be the one that is left over when all O are matched to the perfect film's sites by the least movement. At 0 two O are bonded, as a peroxide. The first starts lay within about 3.5 Å of the chosen O, and were followed wherever they relaxed to. The charge −1, which has one hole within 4.2 Å of the added O, was searched from their forms. A single hole counts as trapped if two atoms have at least 0.45 of its spin in r²SCAN, by Hirshfeld's moments. r²SCAN tends to spread a hole, and to distort the film too little about it. It may find none where a hybrid would, and the hybrids' single points may bind one too weakly. That, or a missed form, would make the correlation energy U too low. So a hole was also relaxed in HSE06 directly, with the metals pushed back from one O near the defect, and the spin set there. It began from r²SCAN's lowest minimum, or from the form with no hole, and r²SCAN's starts may include its result. In \"HSE06, relaxed\", levels and comparisons between sites take the lower of the two forms, unless that hole went over 4.2 Å away. Where it's over 0.1 eV the lower, those comparisons leave out the other methods' values that involve this charge, as a film's means always do. They leave out those values in every method where HSE06's hole didn't stay at the defect, and r²SCAN's lies over 0.2 eV above one that spread or went elsewhere. A hop moves the defect by over 1.5 Å, or changes which anions are bonded to each other. It keeps its charge all the way, and in r²SCAN has a barrier back of at least 0.15 eV. Ways on which the charge leaves for a band weren't aimed at, and don't count. An oxide ion often moves by pushing on the next, so any O within 3 Å of it may make that move. But where the spare's own place moves no more than 1.5 Å, it's called a rearrangement, and isn't ranked among the ion's hops. A peroxide's paths were searched without spin, so a lower one on which its two holes part would be missed. A hop's barrier is r²SCAN's highest saddle over the start, with no zero-point energy or correction for images. Where it has several, those within 0.1 eV of that one were tested too, and some lower ones, as where its prefactor is large. So was every saddle at which a peroxide's bond is over 1.6 Å long, or shared with a third O, as the hybrids raise those. Its rate adds the waiting time over any of them that lengthens the wait by a quarter or more in some method. An untested one may still be the slowest. A rate is along that one way, and counts no time in any minimum but the start. A hop's end may fall further. A single hop may be undone, so these aren't the activation energies of diffusion. Climbing-image nudged elastic bands (NEBs) ran towards the likeliest neighbouring minima. A saddle was sought at each hump, and any that converged was relaxed down both sides, until saddles, or NEBs with no hump, joined the two ends, or a few rounds had run. The lowest hops found are given, with each sort of end in turn. Rates are from harmonic transition-state theory with quantum modes and no thermal expansion, times Skodje and Truhlar's tunnelling factor for a parabolic barrier. A prefactor is one saddle's rate divided by exp(−barrier/kT), so it includes the zero-point energy, which the barrier leaves out. Every method's rate has r²SCAN's prefactor, in which any other mode within 15 cm⁻¹ of zero counts as 15. The modes are the whole cell's, at the lower cutoff. Structures and charges are r²SCAN's. A way that was still unjoined after a few rounds of NEBs was dropped, unless those put it under every joined hop, in which case more were run. In, Ga and Zn count as bonded to O, F or N within 2.65, 2.35 and 2.5 Å, and to Cl within 0.35 more. Two anions are bonded within 2.1 Å, or 2.3 with Cl. A metal's count of O leaves out an added O₂. Its bond to O is broken or made if it passes that length by 0.15 Å on both sides.", "film's_making": "The film is modelled by 7 cubic, periodic and stoichiometric cells of 153 atoms, with no surface and no hydrogen of their own. A learned potential cooled each from a melt, at 30 K/ps from 1,900 to 700 K, at no pressure. Most compositions were cooled more slowly, but those like this one then tend to crystallise. 3 more of this film's cells were dropped for beginning to crystallise. r²SCAN relaxed the cells to zero pressure, though a cube keeps a shear stress of about 1 GPa, and aged them: it put a vacancy (neutral, and +2) or a proton at each O, or a hydride beside each metal atom, relaxed, undid that and relaxed again, and kept any form that was over 0.04 eV lower with no O–O or metal–metal bond. A wider search can still find lower ones. A sputtered or ALD film isn't made so, and its structure may differ.", "known_errors": "At 14 sites of seven such defects in two compositions, r²SCAN's search was repeated with about twice the starts and paths. Two, of F and Cl in an O's place, found lower starts and hadn't ended. Of the others' 14 lowest barriers, eight stayed within 0.05 eV, and six fell, by 3 to 23%, so a lower hop is often missed. Converged again in cells four times as large, in r²SCAN at the lower cutoff, 13 barriers moved by 0.06 eV (root mean square; 4% of their mean), and one of them by about 20%. Another, which moves 26 atoms, didn't converge there. At the same structures, 94 r²SCAN barriers, none of them O₂'s, differed in VASP by 0.05 eV (root mean square; 4% of their mean), and the oxide ion's by 9%. Against the RPA at the same structures, 131 barriers of F, Cl, N₂ and the oxide ion differed by 8% in r²SCAN, 4% in HSE06, 5% in DD-PBE0 and 14% in HISS (root mean squares, over their mean of 1.3 eV). But 31 of a peroxide were on average 5% under the RPA's in r²SCAN, and 28% over it in HSE06, 33% in DD-PBE0 and 55% in HISS. These defects' prefactors weren't tested, and nor was the harmonic approximation.", "lab_check": "We know of no measured barrier or rate that is surely this defect's, so these values are unchecked.", "cell": {"atoms": "In18 Zn54 O81", "side_Å": 12.36, "film's_density_g/cm³": 6.03}, "site": "cell 4, site 120, an O that was chosen at random, apart from its cell's others", "charges": [{"charge": "−2", "start": {"it_is": "an oxide ion", "its_anions": [{"atom": "O", "its_metals_(and_how_many_O_each_has)": "Zn at 1.96 Å (4 O), Zn at 1.97 Å (4 O), In at 2.16 Å (6 O)", "Bader_charge_e": -1.3}]}, "other_charges'_lowest_forms,_with_electrons_at_the_conduction_edge": {"0": {"away_Å": 2.9, "over_this_start,_with_that_move_but_no_barrier_eV": {"r²SCAN": 0.89, "HSE06": 1.08, "DD-PBE0": 1.71, "HISS": 1.8, "HSE06, relaxed": 1.12}}, "−1": {"away_Å": 0.3, "over_this_start,_with_that_move_but_no_barrier_eV": {"r²SCAN": 0.67, "HSE06": 1.07, "DD-PBE0": 1.39, "HISS": 1.59, "HSE06, relaxed": 1.07}}}, "search": "43 relaxations at neighbouring places, 33 NEBs and 39 saddles, some of which may be the same", "hops": [{"hop": "the spare oxide ion moves on", "the_spare's_place_moves,_whichever_O_takes_it,_by_Å": 3.12, "saddles_on_the_way": 2, "film's_change": {"furthest_move": "O by 1.75 Å", "move_over_0.5_Å": "3 O and 3 Zn", "bonds_broken": "2 In–O and 3 Zn–O", "bonds_made": "1 In–O and 4 Zn–O"}, "saddle": {"its_unstable_mode_moves_most": "O", "moving_O's_metals": "Zn at 1.87 Å (4 O), Zn at 1.97 Å (5 O), Zn at 1.99 Å (4 O)", "atoms_within_3.5_Å_of_the_moving_O_xyz": "O 0.00 0.00 0.00; Zn -1.67 -0.67 -0.51; Zn 1.81 -0.62 0.46; Zn 0.51 1.68 -0.93; O 2.28 1.15 -0.45; In 0.82 -0.86 -2.52; O 1.17 -2.41 -1.06; O -2.13 -1.77 1.14; O -1.34 -1.27 -2.51; O 2.10 0.03 2.32; In 0.28 0.61 3.07; O -1.06 2.78 -1.03; O -3.22 0.49 0.06; O 0.75 1.24 -2.97; Zn -2.83 -0.03 2.04", "imaginary_wavenumber_cm⁻¹": 129}, "end": {"it_is": "an oxide ion", "its_anions": [{"atom": "O", "its_metals_(and_how_many_O_each_has)": "Zn at 1.89 Å (4 O), Zn at 1.96 Å (5 O), Zn at 2.01 Å (4 O), In at 2.14 Å (6 O)", "Bader_charge_e": -1.29}]}, "end_over_the_start_eV": {"r²SCAN": 0.25, "HSE06": 0.12, "DD-PBE0": 0.12, "HISS": -0.09, "HSE06, relaxed": 0.12}, "barrier_eV": {"r²SCAN": 0.41, "HSE06": 0.36, "DD-PBE0": 0.36, "HISS": 0.29, "HSE06, relaxed": 0.35}, "barrier's_range_across_methods": {"eV": 0.12, "percent_of_their_mean": 33}, "repeats": [{"method": "r²SCAN in VASP 6.6.1, with its usual PAW potentials (In_d, Ga_d, Zn and O), at 600 eV and at the same k-point and structures. Where a filled level lies within 0.5 eV of the conduction edge, the lower of a singlet and a triplet is taken. A charged cell's PBEsol start warns of BRMIX, as it begins from neutral atoms.", "barrier_eV": 0.47}], "zero-point_change_eV": 0.05, "rates": {"100 °C": {"prefactor_THz": 0.25, "log10_of_the_rate_per_second": {"HSE06": 6.6, "DD-PBE0": 6.5, "HISS": 7.4, "HSE06, relaxed": 6.6}, "range_in_decades": 0.9}, "250 °C": {"prefactor_THz": 0.31, "log10_of_the_rate_per_second": {"HSE06": 8.0, "DD-PBE0": 8.0, "HISS": 8.7, "HSE06, relaxed": 8.1}, "range_in_decades": 0.6}, "400 °C": {"prefactor_THz": 0.34, "log10_of_the_rate_per_second": {"HSE06": 8.9, "DD-PBE0": 8.8, "HISS": 9.3, "HSE06, relaxed": 8.9}, "range_in_decades": 0.5}}, "notes": ["At the saddle, in r²SCAN, the highest filled level lies over the conduction edge or within 0.3 eV of it, so in a larger cell the band may take its electrons.", "At the end, in r²SCAN, the highest filled level lies over the conduction edge or within 0.3 eV of it, so in a larger cell the band may take its electrons."]}, {"hop": "the spare oxide ion moves on", "the_spare's_place_moves,_whichever_O_takes_it,_by_Å": 5.86, "saddles_on_the_way": 3, "film's_change": {"furthest_move": "O by 2.01 Å", "move_over_0.5_Å": "7 O and 5 Zn", "bonds_broken": "2 In–O and 8 Zn–O", "bonds_made": "2 In–O and 9 Zn–O"}, "saddle": {"its_unstable_mode_moves_most": "O", "moving_O's_metals": "Zn at 2.02 Å (5 O), In at 2.05 Å (5 O), In at 2.21 Å (6 O), Zn at 2.38 Å (5 O)", "atoms_within_3.5_Å_of_the_moving_O_xyz": "O 0.00 0.00 0.00; Zn 0.11 1.43 -1.42; In 1.89 0.00 0.81; In -1.74 -0.99 -0.94; Zn -0.72 -1.04 2.02; O -1.85 1.21 -1.16; Zn -2.02 1.67 0.79; O 1.29 -1.82 1.63; O -0.21 -2.37 -1.49; O 1.81 2.19 -0.12; O -1.41 -2.53 0.91; Zn 1.12 -1.47 -2.42; Zn 0.47 -3.03 0.28; O -2.41 0.16 2.03; O 1.88 1.21 2.48; O 1.00 0.24 -3.25", "imaginary_wavenumber_cm⁻¹": 72}, "end": {"it_is": "an oxide ion", "its_anions": [{"atom": "O", "its_metals_(and_how_many_O_each_has)": "Zn at 1.92 Å (4 O), Zn at 2.01 Å (4 O), In at 2.16 Å (5 O), In at 2.19 Å (6 O)", "Bader_charge_e": -1.27}]}, "end_over_the_start_eV": {"r²SCAN": 0.57, "HSE06": 0.5, "DD-PBE0": 0.5, "HISS": 0.41}, "barrier_eV": {"r²SCAN": 0.9, "HSE06": 0.82, "DD-PBE0": 0.83, "HISS": 0.75, "HSE06, relaxed": 0.82}, "barrier's_range_across_methods": {"eV": 0.15, "percent_of_their_mean": 19}, "zero-point_change_eV": 0.06, "rates": {"100 °C": {"prefactor_THz": 0.83, "log10_of_the_rate_per_second": {"r²SCAN": -0.3, "HSE06": 0.8, "DD-PBE0": 0.8, "HISS": 1.8, "HSE06, relaxed": 0.8}, "range_in_decades": 2.1}, "250 °C": {"prefactor_THz": 1.1, "log10_of_the_rate_per_second": {"r²SCAN": 3.4, "HSE06": 4.1, "DD-PBE0": 4.1, "HISS": 4.8, "HSE06, relaxed": 4.1}, "range_in_decades": 1.5}, "400 °C": {"prefactor_THz": 1.3, "log10_of_the_rate_per_second": {"r²SCAN": 5.4, "HSE06": 6.0, "DD-PBE0": 5.9, "HISS": 6.5, "HSE06, relaxed": 6.0}, "range_in_decades": 1.1}}, "notes": ["At the end, relaxing in HSE06 led to another structure, with a move of 0.9 Å, so that has no value."]}], "barriers_of_the_other_hops_that_were_found,_in_r²SCAN_at_the_lower_cutoff_eV": [0.94, 1.03, 1.04], "notes": ["While its hops were searched, it settled 0.25 eV under the first search's lowest form, in r²SCAN, and they start from there."]}, {"charge": "0", "start": {"it_is": "a peroxide ion", "bonds": ["O–O at 1.496 Å"], "its_anions": [{"atom": "O", "its_metals_(and_how_many_O_each_has)": "Zn at 1.98 Å (4 O), Zn at 2.00 Å (4 O)", "Bader_charge_e": -0.7}, {"atom": "O", "its_metals_(and_how_many_O_each_has)": "Zn at 1.99 Å (4 O), In at 2.14 Å (6 O)", "Bader_charge_e": -0.72}]}, "other_charges'_lowest_forms,_with_electrons_at_the_conduction_edge": {"−1": {"away_Å": 3.0, "over_this_start,_with_that_move_but_no_barrier_eV": {"r²SCAN": -0.22, "HSE06": -0.01, "DD-PBE0": -0.32, "HISS": -0.22, "HSE06, relaxed": -0.05}}, "−2": {"away_Å": 2.9, "over_this_start,_with_that_move_but_no_barrier_eV": {"r²SCAN": -0.89, "HSE06": -1.08, "DD-PBE0": -1.71, "HISS": -1.8, "HSE06, relaxed": -1.12}}}, "search": "36 relaxations at neighbouring places, 13 NEBs and 18 saddles, some of which may be the same", "hops": [{"hop": "the O–O bond passes to another pair of O", "saddles_on_the_way": 1, "film's_change": {"furthest_move": "O by 2.05 Å", "move_over_0.5_Å": "2 O", "bonds_broken": "2 Zn–O", "bonds_made": "2 Zn–O"}, "saddle": {"its_unstable_mode_moves_most": "O", "bonds": ["O–O at 2.044 Å", "O–O at 1.977 Å"], "its_anions": [{"atom": "O", "its_metals_(and_how_many_O_each_has)": "Zn at 1.94 Å (4 O), Zn at 2.01 Å (4 O), In at 2.18 Å (6 O)", "Bader_charge_e": -1.06}, {"atom": "O", "its_metals_(and_how_many_O_each_has)": "Zn at 1.90 Å (4 O), Zn at 2.35 Å (5 O)", "Bader_charge_e": -0.63}, {"atom": "O", "its_metals_(and_how_many_O_each_has)": "Zn at 2.05 Å (5 O), Zn at 2.06 Å (4 O), In at 2.16 Å (6 O), Zn at 2.48 Å (4 O)", "Bader_charge_e": -1.03}], "moving_O's_metals": "Zn at 1.90 Å (4 O), Zn at 2.35 Å (5 O)", "atoms_within_3.5_Å_of_the_moving_O_xyz": "O 0.00 0.00 0.00; Zn 1.40 -0.14 1.27; O -0.82 0.94 1.53; O 1.20 -0.93 -1.37; Zn -2.23 -0.28 0.69; Zn -0.51 -2.53 1.27; O -2.04 -2.10 -0.02; O 0.60 -1.29 2.57; Zn 0.40 -0.31 -3.03; Zn -1.56 -1.98 -1.93; In -0.63 3.00 0.93; O 3.11 0.53 0.88; O -1.68 -0.18 -2.82; O 1.37 3.12 0.40; Zn 1.04 -2.93 -1.53; Zn -0.37 0.35 3.46", "imaginary_wavenumber_cm⁻¹": 360}, "end": {"it_is": "a peroxide ion", "bonds": ["O–O at 1.495 Å"], "its_anions": [{"atom": "O", "its_metals_(and_how_many_O_each_has)": "Zn at 1.99 Å (4 O), Zn at 2.10 Å (4 O), In at 2.18 Å (6 O)", "Bader_charge_e": -0.75}, {"atom": "O", "its_metals_(and_how_many_O_each_has)": "Zn at 1.99 Å (4 O), Zn at 2.43 Å (5 O)", "Bader_charge_e": -0.69}]}, "end_over_the_start_eV": {"r²SCAN": 0.07, "HSE06": 0.1, "DD-PBE0": 0.11, "HISS": 0.15, "HSE06, relaxed": 0.11}, "barrier_eV": {"r²SCAN": 1.32, "HSE06": 1.76, "DD-PBE0": 1.78, "HISS": 2.14, "HSE06, relaxed": 1.76}, "barrier's_range_across_methods": {"eV": 0.82, "percent_of_their_mean": 47}, "repeats": [{"method": "r²SCAN in VASP 6.6.1, with its usual PAW potentials (In_d, Ga_d, Zn and O), at 600 eV and at the same k-point and structures. Where a filled level lies within 0.5 eV of the conduction edge, the lower of a singlet and a triplet is taken. A charged cell's PBEsol start warns of BRMIX, as it begins from neutral atoms.", "barrier_eV": 1.27}], "zero-point_change_eV": -0.06, "rates": {"100 °C": {"prefactor_THz": 190.0, "log10_of_the_rate_per_second": {"r²SCAN": -3.5, "HSE06": -9.5, "DD-PBE0": -9.7, "HISS": -14.6, "HSE06, relaxed": -9.4}, "range_in_decades": 11.1}, "250 °C": {"prefactor_THz": 150.0, "log10_of_the_rate_per_second": {"r²SCAN": 1.5, "HSE06": -2.8, "DD-PBE0": -3.0, "HISS": -6.5, "HSE06, relaxed": -2.7}, "range_in_decades": 7.9}, "400 °C": {"prefactor_THz": 130.0, "log10_of_the_rate_per_second": {"r²SCAN": 4.3, "HSE06": 0.9, "DD-PBE0": 0.8, "HISS": -1.9, "HSE06, relaxed": 1.0}, "range_in_decades": 6.2}}}], "barriers_of_the_other_hops_that_were_found,_in_r²SCAN_at_the_lower_cutoff_eV": [1.32, 1.37, 1.65, 1.67, 1.73, 1.95, 1.96], "notes": ["In r²SCAN, HSE06, DD-PBE0, HISS and relaxed HSE06, another charge's lowest form lies under the top of every hop that was found, so it may sooner change its charge in a film that has free electrons. Doing so in place may take more."]}], "note_on_the_runs": "A run of rough relaxations has up to four, with the time of all and the steps of the longest.", "run_times": ["rough r²SCAN relaxations of a search, in our DFT code, 21 runs (154 atoms): 273 to 959 s each on 4 vCPUs (AMD EPYC, Intel Xeon).", "rough r²SCAN bands, with their saddles and descents, in our DFT code, 46 runs (154 atoms): 181 to 4,271 s each on 4 vCPUs (AMD EPYC, Intel Xeon).", "r²SCAN saddle search and single point, in our DFT code, 3 runs (154 atoms): 240 to 323 s each on 8 vCPUs (AMD EPYC, Intel Xeon).", "single points in HSE06, DD-PBE0, HISS, with the search for lower states, in our DFT code, 6 runs (154 atoms): 34 to 71 s each on one H100.", "HSE06 saddle search and single point, in our DFT code, 3 runs (154 atoms): 24 to 29 s each on one H100.", "r²SCAN relaxation and single point, in our DFT code, 3 runs (154 atoms): 329 to 520 s each on 8 vCPUs (Intel Xeon).", "HSE06 relaxation and single point, in our DFT code, 3 runs (154 atoms): 20 to 21 s each on one H100.", "the whole cell's rough r²SCAN force constants, by finite differences, in our DFT code, 5 runs (154 atoms): 146 to 167 s each on one H100."]}